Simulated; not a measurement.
{"series": "Adsorption of compounds of C on bare monoclinic HfO₂(-111)", "what_changes": "the ligands", "about": "These values are gathered from the members' own records, and the series may have further members that aren't given here. A pair of members is compared in the methods that have both. The methods disagree on it if two put it in opposite orders, each by more than any stated margin, and it's otherwise too close to tell if one is within that margin. Signs are counted likewise. A percentage is null where the mean size is within the margin. Agreement between methods doesn't show that they're right.", "quantities": [{"quantity": "adsorption energy, in eV", "methods_and_checks": ["Plane-wave PAW DFT, with one adsorbate in a periodic slab's cell. A learned potential proposed the poses, r²SCAN+rVV10 relaxed the best, and the other functionals took its lowest structure, which they relaxed again on metals and left as it was elsewhere, so another form may be lower in them. Each value is for the lowest structure found in which the adsorbate stays whole, counted from the clean slab and the free adsorbate, and is negative for binding. A member that reacted in every start, or in effect in its lowest structure, is missing. Reactions weren't searched for and no barrier was calculated, so a member with no remark on a lower product may be only metastable too. Members can also differ in their cell, as each one's coverage shows, and unlike surfaces in their slab's thickness and in how fully they're ended."], "members": [{"member": "CH4", "note": "0.8 per nm²; H partly bonded to the surface's Hf at 2.59 Å", "r²SCAN+rVV10": -0.31, "rev-vdW-DF2": -0.22, "RPBE-D3": -0.22, "HSE06-D3": -0.31, "ωB97M-V": -0.31}, {"member": "CH3F", "note": "0.8 per nm²; F bonded to the surface's Hf at 2.31 Å; its class is unchecked against measurements", "r²SCAN+rVV10": -0.8, "rev-vdW-DF2": -0.64, "RPBE-D3": -0.51, "HSE06-D3": -0.7, "ωB97M-V": -0.81}, {"member": "CH2F2", "note": "0.8 per nm²; F bonded to the surface's Hf at 2.47 Å; its class is unchecked against measurements", "r²SCAN+rVV10": -0.88, "rev-vdW-DF2": -0.65, "RPBE-D3": -0.45, "HSE06-D3": -0.7, "ωB97M-V": -0.88}, {"member": "CHF3", "note": "0.8 per nm²; F bonded to the surface's Hf at 2.49 Å; its class is unchecked against measurements", "r²SCAN+rVV10": -0.76, "rev-vdW-DF2": -0.55, "RPBE-D3": -0.4, "HSE06-D3": -0.61, "ωB97M-V": -0.77}, {"member": "CF4", "note": "0.8 per nm²; F bonded to the surface's Hf at 2.62 Å; its class is unchecked against measurements", "r²SCAN+rVV10": -0.43, "rev-vdW-DF2": -0.26, "RPBE-D3": -0.12, "HSE06-D3": -0.28, "ωB97M-V": -0.42}], "agreement": {"margin": 0.05, "all methods": {"on_each_member's_sign": {"agree": 5, "disagree": 0}, "on_each_pair's_order": {"agree": 6, "disagree": 2, "too_close_to_tell": 2}}, "rev-vdW-DF2 against r²SCAN+rVV10": {"on_each_member's_sign": {"agree": 5, "disagree": 0}, "on_each_pair's_order": {"agree": 7, "disagree": 0, "too_close_to_tell": 3}, "mean_difference": 0.172, "mean_absolute_difference_as_percent_of_the_mean_size": 27.0, "mean_absolute_difference_in_changes_between_members_as_percent_of_their_mean_size": 21.9}, "RPBE-D3 against r²SCAN+rVV10": {"on_each_member's_sign": {"agree": 5, "disagree": 0}, "on_each_pair's_order": {"agree": 6, "disagree": 2, "too_close_to_tell": 2}, "mean_difference": 0.296, "mean_absolute_difference_as_percent_of_the_mean_size": 46.5, "mean_absolute_difference_in_changes_between_members_as_percent_of_their_mean_size": 49.7}, "HSE06-D3 against r²SCAN+rVV10": {"on_each_member's_sign": {"agree": 5, "disagree": 0}, "on_each_pair's_order": {"agree": 7, "disagree": 0, "too_close_to_tell": 3}, "mean_difference": 0.116, "mean_absolute_difference_as_percent_of_the_mean_size": 18.2, "mean_absolute_difference_in_changes_between_members_as_percent_of_their_mean_size": 27.2}, "ωB97M-V against r²SCAN+rVV10": {"on_each_member's_sign": {"agree": 5, "disagree": 0}, "on_each_pair's_order": {"agree": 9, "disagree": 0, "too_close_to_tell": 1}, "mean_difference": -0.002, "mean_absolute_difference_as_percent_of_the_mean_size": 0.9, "mean_absolute_difference_in_changes_between_members_as_percent_of_their_mean_size": 3.3}}}]}